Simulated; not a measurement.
{"formula": "K2SbF6", "space_group": "P4_2/mnm", "property": "magnetic ground state among collinear orders", "method": {"name": "r²SCAN", "program": "dft", "known_error": "On insulators without a U in our tests, it told rightly whether a magnet has a net moment or is an antiferromagnet in 124 of 135, missed measured ordered moments by 0.4 μB on average, and gave an order to 9 of 22 that really have none. Its competing phases and elements may have used any of our builds. Put on one zero, their energies agreed within 0.13 meV per atom in nine of ten, but about one magnetic run in fifty ended in another state."}, "notes": ["The moments are spins alone, and a site's is that within a sphere whose radius is about 0.4 of its atom's shortest bond.", "A label such as F1 counts that element's sites, in the structure's order.", "The values with spin–orbit coupling rest on a further run, with no atom moved and the spins started along c. All the others leave it out."], "caution": "Some of these results are doubtful; see the notes after them.", "values": {"magnetic_order": "antiferromagnetic", "kind_of_order_is_decided_in_this_method": false, "net_moment_μB_per_formula_unit": 0.0, "site_moments_μB": {"Sb": [0.17, -0.17], "F1": [0.09, -0.09], "F2": [0.09, -0.09]}, "with_spin_orbit": {"sizes_of_spin_moments_μB": {"Sb": 0.17}}, "without_it_on_the_same_k_points": {"sizes_of_spin_moments_μB": {"Sb": 0.17}}, "list_of_orders": [{"order": "the ground state's order (spins opposed in all of the Sb–Sb pairs at 5.59 Å and half at 6.93 Å)", "energy_meV_per_magnetic_atom": -0.8}, {"order": "spins opposed in half of the Sb–Sb pairs at 5.59 Å and half at 6.93 Å", "energy_meV_per_magnetic_atom": -0.8}, {"order": "spins opposed in none of the Sb–Sb pairs at 5.59 Å and all at 6.93 Å", "energy_meV_per_magnetic_atom": -0.5}, {"order": "spins opposed in none of the Sb–Sb pairs at 5.59 Å and half at 6.93 Å", "energy_meV_per_magnetic_atom": -0.3}, {"order": "parallel spins", "energy_meV_per_magnetic_atom": 0}]}, "structure": {"cell": {"a": 5.586, "c": 11.382}, "sites": [["K", "4e", 0, 0, 0.3365], ["Sb", "2a", 0, 0, 0], ["F", "4f", 0.2582, 0.2582, 0], ["F", "8j", 0.3253, 0.3253, 0.3676]], "relaxed_in": "r²SCAN", "starting_structure": "a guess, made by putting other elements into a known structure and scaling its cell"}, "ground_state": {"method": "r²SCAN", "program": "dft", "energy_above_hull_meV_per_atom": 113}, "notes_on_the_results": {"notes": ["By their coarse meshes of k-points, the list's energies can be several meV off.", "The magnetic order is undecided, since the lowest states are too close to rank with confidence. One of them has a net moment of 1.0 μB per formula unit, and the values are for another. Spins are parallel out to 3.01 Å, and opposed in all of the F1–F2 pairs at 3.54 Å and in none of the F1–F1 pairs at 3.82 Å.", "This is the lowest state found from six collinear starts. The list's distances and energies, per Sb or F atom, are from rougher runs with fewer k-points, on the structure relaxed from parallel spins. With the full k-points, and relaxed only where that promised a gain, this state lies 0.8 meV per Sb or F atom below parallel spins. Relaxing this order promised next to no gain, so its structure is the one to which the parallel start relaxed. The gap depends on the order: in r²SCAN and on the same k-points, another state, with a net moment of 1.0 μB per formula unit, has a gap that is 0.26 eV narrower. The list leaves out the state without moments, which lies at +20.", "Where a spin is spread over several atoms, as here, the gap in r²SCAN was typically about half of HSE06's in our tests.", "By the formula's charges, its Sb has a partly filled s shell, so in the real crystal those ions may split into two valences, and have no moments. In our tests the lowest forms of BaBiO₃, SrBiO₃ and BiO₂ had two Bi sites and no moments."]}}